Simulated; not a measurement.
{"series": "The cleavage of zinc-blende ZnTe", "what_changes": "the plane", "about": "These values are gathered from the members' own records, and the series may have further members that aren't given here. A pair of members is compared in the methods that have both. The methods disagree on it if two put it in opposite orders, each by more than any stated margin, and it's otherwise too close to tell if one is within that margin. Signs are counted likewise. A percentage is null where the mean size is within the margin. Agreement between methods doesn't show that they're right.", "quantities": [{"quantity": "the lowest relaxed work of separation, in J/m²", "methods_and_checks": ["The work of separation is the energy to part the crystal at a cut, per unit area, and so is the sum of the two new faces' energies. The rigid one moves the two sides apart with no atom relaxed, and the traction is its slope with the opening. r²SCAN relaxed a member in VASP 6.6.1 (a patched build), and any other functional is a single point on its structures, strained to its own lattice but for HSE06 and r²SCAN+rVV10. On the cases calculated so far, the main method missed its check against published measurements, most of them taken from abstracts or at second hand: Griffith's toughness was off by 31% (0.18 MPa√m) at the median of 37 measured planes of brittle crystals, and too low in 25, and the order was right in 92% of the pairs whose measurements differ by over 30%. The plane of lowest toughness was one that is seen to cleave most readily in 36 of 47 crystals."], "members": [{"member": "(1 1 1)", "note": "The narrow slab relaxed without the dipole correction, though its faces' levels differ by 3.3 eV. With it its ions would move a little, and those levels with them. The cut's two faces differ, and charge or a field can pass between them through so thin a slab. The work may then depend on its thickness. The rigid cut has no gap, as is usual for a polar cut, whose work may be much lower with a stepped cut in a larger cell than was searched.", "r2SCAN": 0.876, "PBEsol": 0.859, "r2SCAN+rVV10": 1.083, "HSE06": 0.828}, {"member": "(1 0 0)", "note": "The narrow slab relaxed without the dipole correction, though its faces' levels differ by 2.2 eV. With it its ions would move a little, and those levels with them. Even in the plane's own cell, the clean faces are a reconstruction that the search found, and which may need heat to form. Relaxed as they were cut, their work without spin is 0.38 J/m², or 15%, higher. The cut's two faces differ, and charge or a field can pass between them through so thin a slab. The work may then depend on its thickness. The rigid cut has no gap, as is usual for a polar cut, whose work may be much lower with a stepped cut in a larger cell than was searched.", "r2SCAN": 0.912, "PBEsol": 0.923, "r2SCAN+rVV10": 1.129, "HSE06": 0.826}, {"member": "(1 1 0)", "r2SCAN": 0.644, "PBEsol": 0.677, "r2SCAN+rVV10": 0.876, "HSE06": 0.557}], "agreement": {"margin": 0.03, "all methods": {"on_each_member's_sign": {"agree": 3, "disagree": 0}, "on_each_pair's_order": {"agree": 2, "disagree": 0, "too_close_to_tell": 1}}, "PBEsol against r2SCAN": {"on_each_member's_sign": {"agree": 3, "disagree": 0}, "on_each_pair's_order": {"agree": 3, "disagree": 0}, "mean_difference": 0.009, "mean_absolute_difference_as_percent_of_the_mean_size": 2.5, "mean_absolute_difference_in_changes_between_members_as_percent_of_their_mean_size": 18.7}, "r2SCAN+rVV10 against r2SCAN": {"on_each_member's_sign": {"agree": 3, "disagree": 0}, "on_each_pair's_order": {"agree": 3, "disagree": 0}, "mean_difference": 0.219, "mean_absolute_difference_as_percent_of_the_mean_size": 27.0, "mean_absolute_difference_in_changes_between_members_as_percent_of_their_mean_size": 9.3}, "HSE06 against r2SCAN": {"on_each_member's_sign": {"agree": 3, "disagree": 0}, "on_each_pair's_order": {"agree": 2, "disagree": 0, "too_close_to_tell": 1}, "mean_difference": -0.0737, "mean_absolute_difference_as_percent_of_the_mean_size": 9.1, "mean_absolute_difference_in_changes_between_members_as_percent_of_their_mean_size": 14.6}}}, {"quantity": "the rigid work of separation, in J/m²", "methods_and_checks": ["The work of separation is the energy to part the crystal at a cut, per unit area, and so is the sum of the two new faces' energies. The rigid one moves the two sides apart with no atom relaxed, and the traction is its slope with the opening. r²SCAN relaxed a member in VASP 6.6.1 (a patched build), and any other functional is a single point on its structures, strained to its own lattice but for HSE06 and r²SCAN+rVV10. On the cases calculated so far, the main method missed its check against published measurements, most of them taken from abstracts or at second hand: Griffith's toughness was off by 31% (0.18 MPa√m) at the median of 37 measured planes of brittle crystals, and too low in 25, and the order was right in 92% of the pairs whose measurements differ by over 30%. The plane of lowest toughness was one that is seen to cleave most readily in 36 of 47 crystals."], "members": [{"member": "(1 1 1)", "note": "The narrow slab relaxed without the dipole correction, though its faces' levels differ by 3.3 eV. With it its ions would move a little, and those levels with them. The cut's two faces differ, and charge or a field can pass between them through so thin a slab. The work may then depend on its thickness. The rigid cut has no gap, as is usual for a polar cut, whose work may be much lower with a stepped cut in a larger cell than was searched.", "r2SCAN": 1.966, "PBEsol": 1.87, "r2SCAN+rVV10": 2.18}, {"member": "(1 0 0)", "note": "The narrow slab relaxed without the dipole correction, though its faces' levels differ by 2.2 eV. With it its ions would move a little, and those levels with them. Even in the plane's own cell, the clean faces are a reconstruction that the search found, and which may need heat to form. Relaxed as they were cut, their work without spin is 0.38 J/m², or 15%, higher. The cut's two faces differ, and charge or a field can pass between them through so thin a slab. The work may then depend on its thickness. The rigid cut has no gap, as is usual for a polar cut, whose work may be much lower with a stepped cut in a larger cell than was searched.", "r2SCAN": 2.75, "PBEsol": 2.72, "r2SCAN+rVV10": 2.98}, {"member": "(1 1 0)", "r2SCAN": 1.279, "PBEsol": 1.292, "r2SCAN+rVV10": 1.512}], "agreement": {"margin": 0.03, "all methods": {"on_each_member's_sign": {"agree": 3, "disagree": 0}, "on_each_pair's_order": {"agree": 3, "disagree": 0}}, "PBEsol against r2SCAN": {"on_each_member's_sign": {"agree": 3, "disagree": 0}, "on_each_pair's_order": {"agree": 3, "disagree": 0}, "mean_difference": -0.0377, "mean_absolute_difference_as_percent_of_the_mean_size": 2.3, "mean_absolute_difference_in_changes_between_members_as_percent_of_their_mean_size": 7.4}, "r2SCAN+rVV10 against r2SCAN": {"on_each_member's_sign": {"agree": 3, "disagree": 0}, "on_each_pair's_order": {"agree": 3, "disagree": 0}, "mean_difference": 0.226, "mean_absolute_difference_as_percent_of_the_mean_size": 11.3, "mean_absolute_difference_in_changes_between_members_as_percent_of_their_mean_size": 1.3}}}, {"quantity": "the peak of the rigid traction, in GPa", "methods_and_checks": ["The work of separation is the energy to part the crystal at a cut, per unit area, and so is the sum of the two new faces' energies. The rigid one moves the two sides apart with no atom relaxed, and the traction is its slope with the opening. r²SCAN relaxed a member in VASP 6.6.1 (a patched build), and any other functional is a single point on its structures, strained to its own lattice but for HSE06 and r²SCAN+rVV10. On the cases calculated so far, the main method missed its check against published measurements, most of them taken from abstracts or at second hand: Griffith's toughness was off by 31% (0.18 MPa√m) at the median of 37 measured planes of brittle crystals, and too low in 25, and the order was right in 92% of the pairs whose measurements differ by over 30%. The plane of lowest toughness was one that is seen to cleave most readily in 36 of 47 crystals."], "members": [{"member": "(1 1 1)", "note": "The narrow slab relaxed without the dipole correction, though its faces' levels differ by 3.3 eV. With it its ions would move a little, and those levels with them. The cut's two faces differ, and charge or a field can pass between them through so thin a slab. The work may then depend on its thickness. The rigid cut has no gap, as is usual for a polar cut, whose work may be much lower with a stepped cut in a larger cell than was searched.", "r2SCAN": 10.2, "PBEsol": 10.2, "r2SCAN+rVV10": 10.8}, {"member": "(1 0 0)", "note": "The narrow slab relaxed without the dipole correction, though its faces' levels differ by 2.2 eV. With it its ions would move a little, and those levels with them. Even in the plane's own cell, the clean faces are a reconstruction that the search found, and which may need heat to form. Relaxed as they were cut, their work without spin is 0.38 J/m², or 15%, higher. The cut's two faces differ, and charge or a field can pass between them through so thin a slab. The work may then depend on its thickness. The rigid cut has no gap, as is usual for a polar cut, whose work may be much lower with a stepped cut in a larger cell than was searched.", "r2SCAN": 16.1, "PBEsol": 15.7, "r2SCAN+rVV10": 16.7}, {"member": "(1 1 0)", "r2SCAN": 8.78, "PBEsol": 9.06, "r2SCAN+rVV10": 9.45}], "agreement": {"margin": 0.3, "all methods": {"on_each_member's_sign": {"agree": 3, "disagree": 0}, "on_each_pair's_order": {"agree": 3, "disagree": 0}}, "PBEsol against r2SCAN": {"on_each_member's_sign": {"agree": 3, "disagree": 0}, "on_each_pair's_order": {"agree": 3, "disagree": 0}, "mean_difference": -0.04, "mean_absolute_difference_as_percent_of_the_mean_size": 1.9, "mean_absolute_difference_in_changes_between_members_as_percent_of_their_mean_size": 9.3}, "r2SCAN+rVV10 against r2SCAN": {"on_each_member's_sign": {"agree": 3, "disagree": 0}, "on_each_pair's_order": {"agree": 3, "disagree": 0}, "mean_difference": 0.623, "mean_absolute_difference_as_percent_of_the_mean_size": 5.3, "mean_absolute_difference_in_changes_between_members_as_percent_of_their_mean_size": 1.0}}}, {"quantity": "Griffith's toughness at its least, in MPa√m", "methods_and_checks": ["The work of separation is the energy to part the crystal at a cut, per unit area, and so is the sum of the two new faces' energies. The rigid one moves the two sides apart with no atom relaxed, and the traction is its slope with the opening. r²SCAN relaxed a member in VASP 6.6.1 (a patched build), and any other functional is a single point on its structures, strained to its own lattice but for HSE06 and r²SCAN+rVV10. On the cases calculated so far, the main method missed its check against published measurements, most of them taken from abstracts or at second hand: Griffith's toughness was off by 31% (0.18 MPa√m) at the median of 37 measured planes of brittle crystals, and too low in 25, and the order was right in 92% of the pairs whose measurements differ by over 30%. The plane of lowest toughness was one that is seen to cleave most readily in 36 of 47 crystals."], "members": [{"member": "(1 1 1)", "note": "The narrow slab relaxed without the dipole correction, though its faces' levels differ by 3.3 eV. With it its ions would move a little, and those levels with them. The cut's two faces differ, and charge or a field can pass between them through so thin a slab. The work may then depend on its thickness. The rigid cut has no gap, as is usual for a polar cut, whose work may be much lower with a stepped cut in a larger cell than was searched.", "r2SCAN": 0.252}, {"member": "(1 0 0)", "note": "The narrow slab relaxed without the dipole correction, though its faces' levels differ by 2.2 eV. With it its ions would move a little, and those levels with them. Even in the plane's own cell, the clean faces are a reconstruction that the search found, and which may need heat to form. Relaxed as they were cut, their work without spin is 0.38 J/m², or 15%, higher. The cut's two faces differ, and charge or a field can pass between them through so thin a slab. The work may then depend on its thickness. The rigid cut has no gap, as is usual for a polar cut, whose work may be much lower with a stepped cut in a larger cell than was searched.", "r2SCAN": 0.245}, {"member": "(1 1 0)", "r2SCAN": 0.206}]}]}